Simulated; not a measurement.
{"material": "F-43m AlP(100) on I-42m Cu₂ZnGeS₄(001)", "family": "junctions of semiconductors and insulators", "design": {"substrate": "Cu2ZnGeS4", "film": "AlP", "fit": 1}, "method": "One abrupt interface between two stoichiometric slabs in vacuum, at 0 K, with the film strained to the substrate. Indices are on the axes of each space group's standard setting. Each crystal was relaxed beforehand in r²SCAN+rVV10 in VASP. The learned potential PET-MAD ranked its faces and endings, and with D3 chose the arrangement, and but for magnetic metals and some other magnets set the film's thinning and inner displacements and each slab's far face, which DFT holds as they are. r²SCAN+rVV10 in our DFT code (PAW, 480 eV, dipole correction) relaxed up to 6 Å on each side of the interface, and the same atoms of each slab alone, for up to three pairs of endings. The values are those of the pair with the highest work of separation less the cost of its two cuts, which is the potential's less what the bare slabs gain in DFT. Band edges are those of the unstrained bulk crystals in HSE06, plus any spin–orbit shift from r²SCAN in VASP, lined up by the atoms' potentials in each slab's middle, and followed to the interface along any field there.", "check_against_measurements": {"summary": "The valence offsets were compared with published measurements on 103 pairs, whatever face was measured, and the conduction offsets on 40, many of them derived from measured gaps. They were 0.91 and 0.93 eV off (root mean square). Half of the valence offsets were within 0.38 eV, but 19 missed by over 1 eV, and the worst by 3.9 eV. Sorted afterwards, those with a face that is said to be made neutral by a partly filled plane, or with a warning of a field, did no better than predicting no change, and those with a gap of over 6 eV were about 1.2 eV off. The work and the dipole are unchecked. About a fifth of the library was added after this comparison: most of its magnets, ordered alloys and semimetals, every crystal of over 24 atoms, and those with Pr, Nd or a noble gas.", "properties": {"valence offset": {"bar": "missed, with a mean error in a change of 0.92 eV, against a bar of 0.35 and 1.76 for predicting no change", "least_change_taken_as_resolved": "0.95 eV"}, "conduction offset": {"bar": "missed, with a mean error in a change of 0.70 eV, against a bar of 0.35 and 1.42 for predicting no change", "least_change_taken_as_resolved": "0.95 eV"}}}, "warnings": ["Nothing tests how far the two crystals would react in time, or whether this interface could be grown. Other faces, endings or oxygen contents can give very different values."], "caution": "Some of these results are doubtful; see the notes after them.", "substrate": {"formula": "Cu2ZnGeS4", "space_group": "I-42m", "lattice_lengths_A": [5.262, 5.262, 10.58], "face": "(001)", "cells_in_the_ending": 1, "outer_planes_before_relaxing": "Cu, S₂ at 1.3 Å, ZnGe at 2.6 Å (the cut goes through a plane of Cu₂, and leaves it partly filled, with Cu)", "on_the_relaxed_bare_face": "each element's outermost atom lies at a depth of 0.0 Å for Cu, 0.3 Å for S, 1.6 Å for Zn and 1.7 Å for Ge", "hse06_gap_eV": 1.66, "r2scan_rvv10_gap_without_spin_orbit_coupling_eV": 0.8, "spin_orbit_coupling_included": true, "bare_ionisation_energy_eV": 5.42, "bare_electron_affinity_eV": 3.75}, "film": {"formula": "AlP", "space_group": "F-43m", "lattice_lengths_A": [5.464, 5.464, 5.464], "face": "(100)", "cells_in_the_ending": 2, "outer_planes_before_relaxing": "Al, P₂ at 1.4 Å, Al₂ at 2.7 Å", "on_the_relaxed_bare_face": "each element's outermost atom lies at a depth of 0.0 Å for Al and 0.1 Å for P", "note": "The lattice lengths are the unstrained crystal's, and the bare levels the strained film's.", "hse06_gap_eV": 2.27, "r2scan_rvv10_gap_without_spin_orbit_coupling_eV": 1.86, "spin_orbit_coupling_included": false, "bare_ionisation_energy_eV": 5.68, "bare_electron_affinity_eV": 3.42}, "fit": "2 cells of AlP(100) on 1 of Cu₂ZnGeS₄(001), with [001] along [100], in 27.7 Å² and 68 atoms; the film is strained by −3.7% and −3.7% in the plane and +3.5% along its normal", "values": {"valence_offset_eV": 0.91, "conduction_offset_eV": 1.51, "work_of_separation_J_per_m2": 2.01, "shortest_distance_across_A": 2.23, "interface_dipole_eV": 1.17, "alignment": "staggered (type II), with the lower conduction edge in Cu₂ZnGeS₄ and the higher valence edge in AlP"}, "standard_errors": {}, "definitions": {"valence_offset_eV": "The film's valence edge less the substrate's.", "conduction_offset_eV": "The film's conduction edge less the substrate's.", "work_of_separation_J_per_m2": "The energy to part the interface into two relaxed slabs, with the film still strained.", "shortest_distance_across_A": "The shortest distance between an atom of the substrate and one of the film.", "interface_dipole_eV": "How far joining raises the film's levels against the substrate's, from where a common vacuum level puts them."}, "search": ["the learned potential PET-MAD, with D3's dispersion, relaxed 32 placings of 2 pairs of endings, and has a work of separation of 2.05 J/m² for this one", "Cu₂ZnGeS₄ ends, before relaxing and in one cell of its face, in Cu, S₂ at 1.3 Å, ZnGe at 2.6 Å (the cut goes through a plane of Cu₂, and leaves it partly filled, with Cu)", "AlP(100) is made neutral by a partly filled outer plane, and ends, before relaxing and in 2 cells of its face, in Al, P₂ at 1.4 Å, Al₂ at 2.7 Å"], "other_endings": [], "bonding": "shortest distance across 2.23 Å (P–Cu, the film's atom first); contacts within 1.17 times their covalent radii and 0.7 Å of both atoms' shortest: P–Cu 7.2 per nm² at 2.23 Å, Al–S 7.2 per nm² at 2.41 Å", "structure": {"cell_A": [[5.262, 0.0, 0.0], [0.0, 5.262, 0.0], [0.0, 0.0, 57.6]], "symbols": "Cu S S Zn Ge S S Cu Cu S S Zn Ge S S Cu Cu S S Zn Ge S S Cu Cu S S Zn Ge S S Cu Cu S S Zn Ge S S Cu Al P P Al Al P P Al Al P P Al Al P P Al Al P P Al Al P P Al Al P P Al", "substrate_atoms": 40, "positions_from_the_learned_potential_A": [[2.62, 0.0, 6.86], [1.22, 1.54, 7.12], [4.03, 3.74, 7.12], [5.26, 0.0, 8.45], [2.63, 2.63, 8.5], [1.36, 3.93, 9.85], [3.9, 1.35, 9.85], [0.0, 2.63, 11.13], [2.63, 0.0, 11.15], [3.99, 3.99, 12.45], [1.28, 1.28, 12.45], [2.63, 2.63, 13.79], [0.0, 0.0, 13.79], [3.99, 1.28, 15.14], [1.28, 3.99, 15.14], [2.63, 0.0, 16.44], [0.0, 2.63, 16.44], [1.36, 1.36, 17.74], [3.91, 3.91, 17.74], [0.0, 0.0, 19.08], [2.63, 2.63, 19.08], [1.36, 3.91, 20.43], [3.91, 1.36, 20.43], [0.0, 2.63, 21.73], [2.63, 0.0, 21.73], [3.99, 3.99, 23.03], [1.28, 1.28, 23.03], [2.63, 2.63, 24.37], [0.0, 0.0, 24.37], [3.99, 1.28, 25.72], [1.28, 3.99, 25.72], [2.64, 5.26, 26.99], [0.0, 2.63, 27.02], [1.37, 1.34, 28.31], [3.9, 3.91, 28.31], [0.0, 5.26, 29.62], [2.63, 2.62, 29.65], [1.32, 3.9, 31.01], [3.94, 1.34, 31.01], [2.64, 5.25, 32.34], [2.63, 2.62, 50.74], [1.1, 1.08, 50.7], [4.17, 4.15, 50.7], [2.64, 5.25, 49.24], [0.0, 2.61, 49.24], [1.33, 3.92, 47.8], [3.94, 1.31, 47.8], [2.64, 2.62, 46.38], [0.01, 5.25, 46.41], [1.32, 1.3, 44.98], [3.95, 3.93, 44.98], [2.64, 5.25, 43.57], [0.01, 2.62, 43.57], [1.32, 3.93, 42.16], [3.95, 1.3, 42.16], [2.64, 2.62, 40.74], [0.01, 5.25, 40.74], [1.32, 1.3, 39.33], [3.95, 3.93, 39.33], [2.64, 5.25, 37.91], [0.01, 2.62, 37.91], [1.33, 3.93, 36.51], [3.95, 1.31, 36.51], [2.64, 2.62, 35.08], [0.01, 5.25, 35.11], [1.37, 1.23, 33.69], [3.9, 4.01, 33.69], [0.0, 2.62, 32.54]], "relaxed_positions_A": [[2.62, 0.0, 6.86], [1.22, 1.54, 7.12], [4.03, 3.74, 7.12], [5.26, 0.0, 8.45], [2.63, 2.63, 8.5], [1.36, 3.93, 9.85], [3.9, 1.35, 9.85], [0.0, 2.63, 11.13], [2.63, 0.0, 11.15], [3.99, 3.99, 12.45], [1.28, 1.28, 12.45], [2.63, 2.63, 13.79], [0.0, 0.0, 13.79], [3.99, 1.28, 15.14], [1.28, 3.99, 15.14], [2.63, 0.0, 16.44], [0.0, 2.63, 16.44], [1.36, 1.36, 17.74], [3.91, 3.91, 17.74], [0.0, 0.0, 19.08], [2.63, 2.63, 19.08], [1.36, 3.91, 20.43], [3.91, 1.36, 20.43], [0.0, 2.63, 21.73], [2.63, 0.0, 21.73], [3.99, 3.99, 23.03], [1.28, 1.28, 23.03], [2.63, 2.63, 24.37], [0.0, 0.0, 24.37], [3.99, 1.28, 25.72], [1.28, 3.99, 25.72], [2.63, 5.26, 27.0], [0.0, 2.63, 27.03], [1.37, 1.34, 28.31], [3.9, 3.92, 28.31], [0.0, 5.26, 29.64], [2.63, 2.63, 29.67], [1.33, 3.93, 31.02], [3.93, 1.32, 31.02], [2.64, 5.25, 32.36], [2.63, 2.63, 50.79], [1.1, 1.09, 50.75], [4.17, 4.15, 50.75], [2.64, 5.25, 49.29], [0.0, 2.62, 49.29], [1.33, 3.92, 47.85], [3.94, 1.32, 47.85], [2.64, 2.62, 46.43], [0.01, 5.25, 46.45], [1.32, 1.31, 45.03], [3.95, 3.94, 45.03], [2.64, 5.25, 43.62], [0.0, 2.62, 43.62], [1.32, 3.94, 42.2], [3.95, 1.31, 42.2], [2.64, 2.62, 40.79], [0.0, 5.25, 40.79], [1.32, 1.31, 39.38], [3.95, 3.94, 39.38], [2.64, 5.25, 37.96], [0.0, 2.62, 37.96], [1.33, 3.93, 36.54], [3.94, 1.31, 36.54], [2.64, 2.62, 35.1], [0.0, 5.25, 35.14], [1.36, 1.24, 33.7], [3.91, 4.01, 33.7], [0.0, 2.62, 32.55]], "largest_force_eV_per_A": 0.019}, "notes_on_the_results": {"known_limit": "Our DFT code often warns that a k-mesh, which is shifted off Γ, lacks the crystal's symmetry. For 107 bulk crystals with that warning, the HSE06 gaps were within 0.1 eV of VASP's. Its effect on the slabs is untested. ", "warnings": ["Cu₂ZnGeS₄'s bare levels, and so the dipole, are those of its partly filled plane, and may be far from a real surface's. So may the line-up, where the crystals hardly bond.", "AlP's bare levels, and so the dipole, are those of its partly filled plane, and may be far from a real surface's. So may the line-up, where the crystals hardly bond.", "Alone, the slab of AlP has rearranged, moving an atom of Al by 1.2 Å. Its bare levels are that slab's, and the work is measured against it."]}, "run_times": ["structure search with the learned potential PET-MAD and D3 (68 atoms): 149 s on 16 vCPUs (Intel Xeon).", "r²SCAN+rVV10 potentials and edges of a bulk crystal in our DFT code, 2 runs (2 to 8 atoms): 7 to 12 s each on 16 vCPUs (AMD EPYC).", "HSE06 band edges of a bulk crystal in our DFT code, 2 runs (2 to 8 atoms): 4 to 18 s each on 16 vCPUs (AMD EPYC).", "r²SCAN+rVV10 relaxation of a slab in our DFT code, 3 runs (28 to 68 atoms): 37 to 158 s each on 16 vCPUs (AMD EPYC, Intel Xeon).", "r²SCAN+rVV10 single point of a slab in our DFT code, 3 runs (28 to 68 atoms): 12 to 181 s each on 16 vCPUs (AMD EPYC, Intel Xeon)."]}